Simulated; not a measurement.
{"reaction": "Mo(MeCp)(CO)(NO) + B(OH)(OSiH3)2 → MoH(OB(OSiH3)2)(MeCp)(CO)(NO)", "site": "B(OH)(OSiH3)2 stands for boron's hydroxyl. The surface is silica.", "fragment": "Mo(MeCp)(CO)(NO) is a fragment of the precursor Mo(MeCp)(CO)2(NO), and the cost of making it is left out.", "what": "Oxidative addition. It breaks H–O, and makes Mo–H and Mo–O.", "abbreviations": {"MeCp": "methylcyclopentadienyl, C6H7"}, "about": "In area-selective deposition, unwanted growth often starts at a few sites or flaws of the surface that should stay bare. This is one first reaction at such a site, of a precursor, a fragment of one, an inhibitor, a co-reactant or a by-product. The second reactant is a small molecule that stands for one site of a surface, and its other groups only cap the bonds that would go on into the solid. It's free in the gas, so it lacks the solid's stiffness, crowding and neighbouring sites, and a cap that bends round and binds can set a value or a trend. Each molecule is taken as a monomer, though some dimerise, as many of Al's do. The entropies and rates are those of two free molecules, so they don't give a chance of sticking to a surface. The reaction was listed by rule, so the same pair may react faster in another way, and its molecules may never have been made. A complex may be held by a cap, and needn't be the lowest. Formulas show which atoms were joined at the start, and no multiple bonds.", "method": {"program": "PySCF 2.15.1, in Gaussian basis sets with density fitting. Elements beyond Kr have scalar-relativistic core potentials, and lighter ones no relativity.", "search": "The learned potential OrbMol-v2 searched each molecule's shapes, conformers and spins. It sought the path from random guesses with the bonds half made, and by drawing the free molecules together, and followed each saddle down on both sides. Isomers of one complex are taken to interconvert freely.", "structures": "The lowest few forms of each molecule and the lowest path's saddles were relaxed in ωB97X-D3(BJ), in def2-TZVP with def2-SVP on C and H. So were that path's intermediates, and the reactants' complex and the deepest one where the potential binds them by over 34 kJ/mol, in one whole spin. That functional also gave the harmonic vibrations (by finite differences), the dipoles, the Mayer bond orders and the Hirshfeld charges, whose free atoms are spherical, spin-restricted Hartree–Fock ones.", "energies": "Single points on those structures in def2-TZVPD, with no counterpoise correction. ωB97M-V is the main method, and each molecule has the spin that is lowest in it. Open shells are unrestricted, and so is a singlet saddle, pair's complex or molecule with a partly filled d shell, where ωB97X-D3(BJ) finds that lower. Those states were tested for stability only in that functional, from which the others start. The d⁰ molecules of Cr, Ru and Os were tested too, unless a doubt says otherwise, but are taken as open shells only where all four functionals prefer that by 8 kJ/mol or more, since exact exchange favours it. Other singlet molecules are restricted and untested. r²SCAN has no exact exchange, and usually puts barriers too low. Spin–orbit coupling is left out, but for the levels of free O, OH and halogen atoms, which are from separate first-order PBE0 runs in our DFT code.", "thermal_terms": "Ideal gases at 1 bar, of rigid rotors with unscaled harmonic vibrations, each in one conformer. The entropy of modes under about 100 cm⁻¹ is damped by Grimme's formula. All the methods share these terms.", "rates": "Transition-state theory from the free reactants over each saddle, with Eckart's tunnelling. That is in series with their meeting, as hard spheres 5 Å across, and with the products' parting, by detailed balance with such a meeting (or for a single product, with its falling apart at kT/h). They're forward rates, in the limit of high pressure, with any complex in a steady state. An error of 10 kJ/mol changes one eightfold at 300 °C. The shared entropies' error can be tenfold too, and isn't in the spread."}, "known_errors": ["Against measurements on small molecules, ωB97M-V missed three of our five marks. Its reaction enthalpies are off by 7 kJ/mol on average (8%) in 27 cases with no transition metal, which passed, and by 20 (24%) in 14 with one, which missed. Its 16 rates of abstraction are off threefold on average, which passed. Its 12 other rates are off twentyfold, and their changes between like cases by 106%, which missed. The worst are its only two of transition metals: Ti(NMe2)4 with NH3 is ten million times too slow, for no known reason, and Fe(CO)4 with H2, which changes spin, 20,000 times too fast. Its 20 activation energies are off by 7 kJ/mol (42%), which missed. In that order CCSD(T), which lacks that Ti case, is off by 6%, 16%, elevenfold, eightfold and 21%. Four more cases have no calculated rate. Nearly all the rates are of silanes and germanes, and none is of Mo, W, Ru, Rh or Ir, nor of an exchange between centres, a silylation, an addition to an oxo or a transfer of O.", "In 47 random cases with a rate, most of them small, a separate search from other random starts gave one over ten times higher in 1 (2%), by 300,000 times, and over ten times lower in 2.", "DFT refines only the potential's lowest saddle for a stage, unless that fails. ", "No site's model was checked against a measurement on a surface. So a small difference between two sites may be chance."], "molecules": {"Mo(MeCp)(CO)(NO)": {"spin": "singlet", "other_spins_over_it_kJ_mol": {"triplet": {"ωB97M-V": 20.3, "PW6B95-D3(BJ)": 29.6, "PBE0-D3(BJ)": 20.4, "r²SCAN-D4": 22.7}}, "charges_e": ["Mo +0.43"], "dipole_D": 4.03, "symmetry_number": 1}, "B(OH)(OSiH3)2": {"spin": "singlet", "reacting_bonds": ["H–O 0.96 Å, order 0.91"], "dipole_D": 0.68, "symmetry_number": 1}, "MoH(OB(OSiH3)2)(MeCp)(CO)(NO)": {"spin": "singlet", "reacting_bonds": ["Mo–H 1.69 Å, order 0.77", "Mo–O 2.05 Å, order 0.60"], "charges_e": ["Mo +0.52"], "dipole_D": 4.14, "symmetry_number": 1}}, "the_parted_bond_in_the_product": "H–O 3.53 Å, order 0.00", "reaction_enthalpy_at_298_K_kJ_mol": {"ωB97M-V": -116.1, "PW6B95-D3(BJ)": -108.6, "PBE0-D3(BJ)": -107.8, "r²SCAN-D4": -125.4, "range": "17.6 kJ/mol, 15% of their mean size", "signs": "agree"}, "of_which_zero_point_kJ_mol": -3.0, "reaction_entropy_at_298_K_J_mol_K": -202.0, "ωB97M-V_reaction_free_energy_at_1_bar_kJ_mol": {"100 °C": -39.9, "200 °C": -18.6, "300 °C": 2.7, "400 °C": 23.8}, "paths": [{"whole_spin": "singlet", "tries": 360, "path": "The lowest found. A lower one may exist.", "stages": [{"saddle_between": "the reactants' complex and the product, by descents on the potential, whose saddle is like this one", "imaginary_mode_cm-1": "1305i", "enthalpy_over_the_free_reactants_at_298_K_kJ_mol": {"ωB97M-V": -7.0, "PW6B95-D3(BJ)": -8.5, "PBE0-D3(BJ)": -19.3, "r²SCAN-D4": -34.5, "range": "27.5 kJ/mol, 159% of their mean size", "signs": "agree"}, "of_which_zero_point_kJ_mol": -9.0, "entropy_at_298_K_J_mol_K": -191.5, "parting": ["H–O 1.38 Å, order 0.27"], "forming": ["Mo–H 1.74 Å, order 0.47", "Mo–O 2.16 Å, order 0.36"], "other_bonds_between_the_two": ["C–H 1.76 Å, order 0.21"], "charge_on_the_first_reactants_atoms_e": 0.19, "structure_Å": "Mo 0.00 0.00 0.00; C 0.09 3.43 -0.41; H 0.27 3.22 -1.48; H 1.06 3.60 0.07; H -0.50 4.36 -0.34; C -0.65 2.30 0.24; C -0.38 1.76 1.53; H 0.39 2.11 2.22; C -1.32 0.71 1.78; H -1.38 0.10 2.68; C -2.15 0.59 0.63; H -2.98 -0.11 0.51; C -1.73 1.58 -0.32; H -2.19 1.76 -1.29; C -0.69 -1.40 -1.16; O -1.16 -2.22 -1.82; N 0.97 -1.20 0.88; O 1.54 -1.98 1.54; O 1.50 0.73 -1.38; H 0.59 -0.28 -1.62; B 2.73 0.18 -1.55; O 2.91 -1.18 -1.57; Si 4.33 -2.02 -1.64; H 3.98 -3.46 -1.55; H 5.02 -1.76 -2.93; H 5.21 -1.64 -0.51; O 3.83 1.00 -1.73; Si 3.86 2.64 -1.61; H 5.25 3.07 -1.91; H 2.94 3.28 -2.58; H 3.50 3.07 -0.23"}], "lowest_complexes_found": [{"what": "the reactants' complex", "enthalpy_over_the_free_reactants_at_298_K_kJ_mol": {"ωB97M-V": -151.4, "PW6B95-D3(BJ)": -150.5, "PBE0-D3(BJ)": -162.6, "r²SCAN-D4": -159.7, "range": "12.1 kJ/mol, 8% of their mean size", "signs": "agree"}, "entropy_at_298_K_J_mol_K": -202.9, "parting": ["H–O 0.96 Å, order 0.90"], "forming": ["Mo–H 5.06 Å, order 0.00", "Mo–O 4.20 Å, order 0.00"], "other_bonds_between_the_two": ["Mo–Si 2.54 Å, order 0.77", "Mo–H 1.70 Å, order 0.56", "C–Si 2.70 Å, order 0.13"], "charge_on_the_first_reactants_atoms_e": 0.19}]}], "rates": {"°C": [100, 200, 300, 400], "log10_rate_constant_cm3_per_molecule_and_s": {"ωB97M-V": [-15.6, -15.8, -15.8, -15.9], "PW6B95-D3(BJ)": [-15.4, -15.6, -15.7, -15.8], "PBE0-D3(BJ)": [-13.9, -14.4, -14.7, -14.9], "r²SCAN-D4": [-11.8, -12.7, -13.3, -13.8], "range": [3.8, 3.1, 2.5, 2.1]}, "ωB97M-V_log10_chance_per_collision": [-6.0, -6.2, -6.3, -6.4], "ωB97M-V_limited_at_300_°C_by": "a saddle", "ωB97M-V_tunnelling_factor_at_the_highest_saddle": [1.0, 1.0, 1.0, 1.0]}, "doubts": ["Some of these results are doubtful; see the notes after them."], "notes_on_the_results": {"doubts": ["The product's values are for its lowest isomer, whose new ligands are 141° apart. The path may end in a higher isomer that has them side by side, and no way between the two was sought."]}, "run_times": ["search over shapes, conformers and spins, with the learned potential OrbMol-v2, 2 runs (13 to 18 atoms): 47 to 96 s each on 4 vCPUs (AMD EPYC, Intel Xeon).", "ωB97X-D3(BJ) relaxations and vibrations, and single points in four functionals, in PySCF (18 atoms): 7,595 s on 16 vCPUs (AMD EPYC).", "ωB97X-D3(BJ) relaxations and vibrations, and single points in four functionals, in PySCF (13 atoms): 347 s on 8 vCPUs (AMD EPYC).", "search over shapes, conformers and spins, with the learned potential OrbMol-v2 (31 atoms): 389 s on 16 vCPUs (AMD EPYC).", "ωB97X-D3(BJ) relaxations and vibrations, and single points in four functionals, in PySCF (31 atoms): 15,750 s on 32 vCPUs (AMD EPYC).", "search for a reaction's path, with the learned potential OrbMol-v2, 3 runs (31 atoms): 1,353 to 1,751 s each on 16 vCPUs (AMD EPYC, Intel Xeon).", "ωB97X-D3(BJ) saddle search and vibrations, and single points in four functionals, in PySCF (31 atoms): 5,774 s on 32 vCPUs (AMD EPYC).", "ωB97X-D3(BJ) relaxation of a complex, its vibrations, and single points in four functionals, in PySCF (31 atoms): 7,881 s on 32 vCPUs (AMD EPYC)."]}